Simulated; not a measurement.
{"formula": "Ba2Cu2PuS5", "space_group": "C2/m", "property": "Bader charges", "method": {"name": "r²SCAN, with Bader's analysis of the density", "program": "our DFT code", "known_error": "In our tests on over 100 crystals, our DFT code's and VASP's mean charges of an element differed by 0.01 e in the median, and by about 0.3 e at most, in perchlorates, where our DFT code's match a calculation with all the electrons."}, "notes": ["Sites are numbered by element in the order of the structure's list, and are given only where an element's atoms differ by 0.05 e or more.", "A Bader charge is not an oxidation state: in a salt it's usually smaller, and in an alloy it also counts how the atoms share the space.", "Our own script averages the atoms' charges, and gives any maximum of the density on a bond between two like atoms of a non-metal or metalloid to those atoms.", "The values leave out spin–orbit coupling.", "The remaining notes are on the crystal's structure and ground state.", "A partly filled 5f shell has several states in r²SCAN, and a calculation can end in one that is up to 0.1 eV per atom above the lowest, with another gap and another ranking of the magnetic orders.", "r²SCAN puts the filled 5f levels of plutonium too high and the empty ones too low, so the real gap may be much wider than r²SCAN's.", "r²SCAN can choose the wrong magnetic order, or give one to a crystal that really has none."], "caution": "The crystal's structure or ground state is in some doubt; see the notes after the results.", "structure": {"cell": {"a": 13.699, "b": 4.055, "c": 9.322, "beta": 115.87}, "sites": [["Ba", "4i", 0.1776, 0, 0.6987], ["Cu", "4i", 0.4488, 0, 0.7052], ["Pu", "2a", 0, 0, 0], ["S", "2d", 0, 0.5, 0.5], ["S", "4i", 0.1438, 0, 0.308], ["S", "4i", 0.3883, 0, 0.0656]], "relaxed_in": "r²SCAN", "starting_structure": "a guess, made by putting other elements into another crystal's structure, and relaxing or resizing it with learned potentials"}, "values": {"mean_charges_e": {"Ba": 1.49, "Cu": 0.48, "Pu": 1.88, "S": -1.16}, "charges_of_unlike_sites_e": {"S1": -1.23, "S2": -1.12, "S3": -1.17}, "mean_basin_volumes_Å3": {"Ba": 25.9, "Cu": 13.4, "Pu": 18.7, "S": 27.2}}, "ground_state": {"method": "r²SCAN", "program": "our DFT code", "energy_above_hull_meV_per_atom": 0, "magnetic_order": "antiferromagnetic"}, "notes_on_the_results": {"notes": ["The remaining notes are on the crystal's structure and ground state.", "The ground state's moments on plutonium are the spins alone, without the orbital moments that spin–orbit coupling brings. The real moments on plutonium, and their order, may be quite different, or they may vanish."]}, "run_times": {"this_property": ["Our DFT code, r²SCAN single point with Bader charges (20 atoms, 90 k-points, spin-polarised): 70 s on 16 vCPUs (AMD EPYC)."]}}